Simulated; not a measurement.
{"series": "Wet etching by water, helped by F⁻, with 3 further water molecules: Si(OH)₃ bound to SiH₃ through a bridge", "what_changes": "the bridge", "about": "These values are gathered from the members' own records, and the series may have further members that aren't given here. A pair of members is compared in the methods that have both. The methods disagree on it if two put it in opposite orders, each by more than any stated margin, and it's otherwise too close to tell if one is within that margin. Signs are counted likewise. A percentage is null where the mean size is within the margin. Agreement between methods doesn't show that they're right.", "quantities": [{"quantity": "the free-energy barrier at 25 °C, in kJ/mol, as the largest rise from the separate reactants, their complex or an intermediate", "methods_and_checks": ["Each cluster is a free molecule, whose name gives the bond that breaks after a dash, or as atoms 1 and 2 of its SMILES, and one step's rate isn't a film's etch rate. The functionals' values are def2-TZVPD single points by PySCF 2.15.1, in SMD water unless another continuum is named, on B3LYP-D4's structures, which a learned potential proposed, and with B3LYP-D4's vibrations. Any CCSD(T) is Psi4 1.11's DLPNO, with MP2's correction to the basis limit and ωB97M-V's solvation. The separate reactants are the cluster alone, and the etchant with its waters, each at 1 mol/L but for water, which is pure. Every method's barrier is along the path whose top is the lowest found by ωB97M-V, though it may start from a minimum beside that path, and every method's highest free energy is on that same path, which needn't be the lowest by the other methods. These calculations missed their check against measurements. ωB97M-V's barriers are 13 kJ/mol (17%) off on average for molecules in water, and order 49 of 53 clearly different pairs rightly, but its differences are about as far off as the measured ones are large. Against films' etch rates it's 27 kJ/mol (30%) off for Si, Ge and their compounds, and 44 (54%) too low for metals' oxides. It orders only 24 of 35 clear pairs of films rightly, and wrongly makes nitride faster than silica in dilute HF, and Ge slower than Si in H₂O₂.", "Water's own path also runs in such a bath, so a barrier above water's doesn't mean that this etchant slows the step."], "members": [{"member": "Si(OH)₃–OSiH₃", "note": "Associative.", "ωB97M-V": 85.3, "PBE0-D3(BJ)": 86.9, "r²SCAN-D4": 79.0, "LC-ωPBE-D3(BJ)": 92.5, "CCSD(T)": 94.8, "ωB97M-V in C-PCM": 78.4}, {"member": "Si(OH)₃–NHSiH₃", "note": "Direct.", "ωB97M-V": 92.5, "PBE0-D3(BJ)": 91.6, "r²SCAN-D4": 82.5, "LC-ωPBE-D3(BJ)": 98.2, "ωB97M-V in C-PCM": 89.0}, {"member": "Si(OH)₃–N(SiH₃)₂", "note": "Direct.", "ωB97M-V": 113.1, "PBE0-D3(BJ)": 112.8, "r²SCAN-D4": 100.2, "LC-ωPBE-D3(BJ)": 117.1, "ωB97M-V in C-PCM": 104.8}], "agreement": {"margin": 4.0, "all methods": {"on_each_member's_sign": {"agree": 3, "disagree": 0}, "on_each_pair's_order": {"agree": 2, "disagree": 0, "too_close_to_tell": 1}}, "PBE0-D3(BJ) against ωB97M-V": {"on_each_member's_sign": {"agree": 3, "disagree": 0}, "on_each_pair's_order": {"agree": 3, "disagree": 0}, "mean_difference": 0.133, "mean_absolute_difference_as_percent_of_the_mean_size": 1.0, "mean_absolute_difference_in_changes_between_members_as_percent_of_their_mean_size": 9.0}, "r²SCAN-D4 against ωB97M-V": {"on_each_member's_sign": {"agree": 3, "disagree": 0}, "on_each_pair's_order": {"agree": 2, "disagree": 0, "too_close_to_tell": 1}, "mean_difference": -9.73, "mean_absolute_difference_as_percent_of_the_mean_size": 10.0, "mean_absolute_difference_in_changes_between_members_as_percent_of_their_mean_size": 23.7}, "LC-ωPBE-D3(BJ) against ωB97M-V": {"on_each_member's_sign": {"agree": 3, "disagree": 0}, "on_each_pair's_order": {"agree": 3, "disagree": 0}, "mean_difference": 5.63, "mean_absolute_difference_as_percent_of_the_mean_size": 5.8, "mean_absolute_difference_in_changes_between_members_as_percent_of_their_mean_size": 11.5}, "ωB97M-V in C-PCM against ωB97M-V": {"on_each_member's_sign": {"agree": 3, "disagree": 0}, "on_each_pair's_order": {"agree": 3, "disagree": 0}, "mean_difference": -6.23, "mean_absolute_difference_as_percent_of_the_mean_size": 6.4, "mean_absolute_difference_in_changes_between_members_as_percent_of_their_mean_size": 17.3}}}, {"quantity": "the path's highest free energy above the separate reactants at 25 °C, in kJ/mol", "methods_and_checks": ["Each cluster is a free molecule, whose name gives the bond that breaks after a dash, or as atoms 1 and 2 of its SMILES, and one step's rate isn't a film's etch rate. The functionals' values are def2-TZVPD single points by PySCF 2.15.1, in SMD water unless another continuum is named, on B3LYP-D4's structures, which a learned potential proposed, and with B3LYP-D4's vibrations. Any CCSD(T) is Psi4 1.11's DLPNO, with MP2's correction to the basis limit and ωB97M-V's solvation. The separate reactants are the cluster alone, and the etchant with its waters, each at 1 mol/L but for water, which is pure. Every method's barrier is along the path whose top is the lowest found by ωB97M-V, though it may start from a minimum beside that path, and every method's highest free energy is on that same path, which needn't be the lowest by the other methods. These calculations missed their check against measurements. ωB97M-V's barriers are 13 kJ/mol (17%) off on average for molecules in water, and order 49 of 53 clearly different pairs rightly, but its differences are about as far off as the measured ones are large. Against films' etch rates it's 27 kJ/mol (30%) off for Si, Ge and their compounds, and 44 (54%) too low for metals' oxides. It orders only 24 of 35 clear pairs of films rightly, and wrongly makes nitride faster than silica in dilute HF, and Ge slower than Si in H₂O₂.", "Water's own path also runs in such a bath, so a barrier above water's doesn't mean that this etchant slows the step."], "members": [{"member": "Si(OH)₃–OSiH₃", "ωB97M-V": 85.3, "PBE0-D3(BJ)": 86.9, "r²SCAN-D4": 79.0, "LC-ωPBE-D3(BJ)": 92.5, "CCSD(T)": 94.8, "ωB97M-V in C-PCM": 78.4}, {"member": "Si(OH)₃–NHSiH₃", "ωB97M-V": 92.5, "PBE0-D3(BJ)": 91.6, "r²SCAN-D4": 82.5, "LC-ωPBE-D3(BJ)": 98.2, "ωB97M-V in C-PCM": 89.0}, {"member": "Si(OH)₃–N(SiH₃)₂", "ωB97M-V": 113.1, "PBE0-D3(BJ)": 112.8, "r²SCAN-D4": 100.2, "LC-ωPBE-D3(BJ)": 117.1, "ωB97M-V in C-PCM": 104.8}], "agreement": {"margin": 4.0, "all methods": {"on_each_member's_sign": {"agree": 3, "disagree": 0}, "on_each_pair's_order": {"agree": 2, "disagree": 0, "too_close_to_tell": 1}}, "PBE0-D3(BJ) against ωB97M-V": {"on_each_member's_sign": {"agree": 3, "disagree": 0}, "on_each_pair's_order": {"agree": 3, "disagree": 0}, "mean_difference": 0.133, "mean_absolute_difference_as_percent_of_the_mean_size": 1.0, "mean_absolute_difference_in_changes_between_members_as_percent_of_their_mean_size": 9.0}, "r²SCAN-D4 against ωB97M-V": {"on_each_member's_sign": {"agree": 3, "disagree": 0}, "on_each_pair's_order": {"agree": 2, "disagree": 0, "too_close_to_tell": 1}, "mean_difference": -9.73, "mean_absolute_difference_as_percent_of_the_mean_size": 10.0, "mean_absolute_difference_in_changes_between_members_as_percent_of_their_mean_size": 23.7}, "LC-ωPBE-D3(BJ) against ωB97M-V": {"on_each_member's_sign": {"agree": 3, "disagree": 0}, "on_each_pair's_order": {"agree": 3, "disagree": 0}, "mean_difference": 5.63, "mean_absolute_difference_as_percent_of_the_mean_size": 5.8, "mean_absolute_difference_in_changes_between_members_as_percent_of_their_mean_size": 11.5}, "ωB97M-V in C-PCM against ωB97M-V": {"on_each_member's_sign": {"agree": 3, "disagree": 0}, "on_each_pair's_order": {"agree": 3, "disagree": 0}, "mean_difference": -6.23, "mean_absolute_difference_as_percent_of_the_mean_size": 6.4, "mean_absolute_difference_in_changes_between_members_as_percent_of_their_mean_size": 17.3}}}]}